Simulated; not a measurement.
{"series": "Vacancies, alone or with a guest, diffusing along the coincidence interface of Al3Sc(111) with Ta-terminated WC-type TaN(0001)", "what_changes": "the moving element", "about": "These values are gathered from the members' own records, and the series may have further members that aren't given here. A pair of members is compared in the methods that have both. The methods disagree on it if two put it in opposite orders, each by more than any stated margin, and it's otherwise too close to tell if one is within that margin. Signs are counted likewise. A percentage is null where the mean size is within the margin. Agreement between methods doesn't show that they're right.", "quantities": [{"quantity": "migration barrier in the easiest direction, in eV", "methods_and_checks": [{"for": ["the Al vacancy", "Si in place of Al, with one Al vacancy", "P in place of Al, with one Al vacancy", "S in place of Al, with one Al vacancy", "Cl in place of Al, with one Al vacancy", "the Sc vacancy", "Ti in place of Al, with one Al vacancy", "Cu in place of Al, with one Al vacancy"], "about": "r²SCAN forms and saddles in the DFT code, from a learned potential's search, with the other methods as single points on those structures, scaled to their own lattices. They're at 0 K, with one defect in a small periodic cell. Each migration barrier counts from the lowest state in its own cell, so an interface that binds the mover can have a higher one than the crystal and still carry more. A migration barrier leaves out the cost of forming the defect. Antisites weren't sought beside a guest, while one of the host's own defects stands for any small group that was found with that atom less or more. Guests weren't tried inside the liner or cap. This sort missed its lab check, of activation energies along wires' interfaces. Differences between liners or caps were off by 0.39 eV, or 128% of their measured size. Real liners and caps are often amorphous, and ours are crystals."}, {"for": ["Mn in place of Al, with one Al vacancy", "Co in place of Al, with one Al vacancy"], "about": "r²SCAN forms and saddles in the DFT code, from a learned potential's search, with the other methods as single points on those structures, scaled to their own lattices. They're at 0 K, with one defect in a small periodic cell. Each migration barrier counts from the lowest state in its own cell, so an interface that binds the mover can have a higher one than the crystal and still carry more. A migration barrier leaves out the cost of forming the defect. Antisites weren't sought beside a guest, while one of the host's own defects stands for any small group that was found with that atom less or more. Guests weren't tried inside the liner or cap. This sort missed its lab check, of activation energies along wires' interfaces. Differences between liners or caps were off by 0.39 eV, or 128% of their measured size. Real liners and caps are often amorphous, and ours are crystals."}], "members": [{"member": "the Al vacancy", "r²SCAN": 1.12, "PBEsol": 1.1, "RPBE": 0.98}, {"member": "Si in place of Al, with one Al vacancy", "r²SCAN": 1.29, "PBEsol": 1.32, "RPBE": 1.15}, {"member": "P in place of Al, with one Al vacancy", "r²SCAN": 1.16, "PBEsol": 1.14, "RPBE": 1.02}, {"member": "S in place of Al, with one Al vacancy", "r²SCAN": 1.32, "PBEsol": 1.26, "RPBE": 1.13}, {"member": "Cl in place of Al, with one Al vacancy", "r²SCAN": 1.57, "PBEsol": 1.47, "RPBE": 1.42}, {"member": "the Sc vacancy", "r²SCAN": 3.38, "PBEsol": 3.21, "RPBE": 3.03}, {"member": "Ti in place of Al, with one Al vacancy", "note": "For Ti in place of Al, with one Al vacancy, at the interface: the final single point at its highest point along [10-1] is magnetic, which lowers it by 0.16 eV in r²SCAN, and it wasn't relaxed in that state.", "r²SCAN": 1.56, "PBEsol": 1.7, "RPBE": 1.49}, {"member": "Mn in place of Al, with one Al vacancy", "r²SCAN": 1.26, "PBEsol": 1.46, "RPBE": 1.23}, {"member": "Co in place of Al, with one Al vacancy", "r²SCAN": 1.28, "PBEsol": 1.28, "RPBE": 1.14}, {"member": "Cu in place of Al, with one Al vacancy", "r²SCAN": 1.21, "PBEsol": 1.19, "RPBE": 1.07}], "agreement": {"margin": 0.05, "PBEsol against r²SCAN": {"on_each_member's_sign": {"agree": 10, "disagree": 0}, "on_each_pair's_order": {"agree": 34, "disagree": 1, "too_close_to_tell": 10}, "mean_difference": -0.002, "mean_absolute_difference_as_percent_of_the_mean_size": 5.0, "mean_absolute_difference_in_changes_between_members_as_percent_of_their_mean_size": 21.9}, "RPBE against r²SCAN": {"on_each_member's_sign": {"agree": 10, "disagree": 0}, "on_each_pair's_order": {"agree": 35, "disagree": 1, "too_close_to_tell": 9}, "mean_difference": -0.149, "mean_absolute_difference_as_percent_of_the_mean_size": 9.8, "mean_absolute_difference_in_changes_between_members_as_percent_of_their_mean_size": 15.0}}}, {"quantity": "segregation energy of the lowest state, in eV (negative where it's bound)", "methods_and_checks": [{"for": ["the Al vacancy", "Si in place of Al, with one Al vacancy", "P in place of Al, with one Al vacancy", "S in place of Al, with one Al vacancy", "Cl in place of Al, with one Al vacancy", "the Sc vacancy", "Ti in place of Al, with one Al vacancy", "Cu in place of Al, with one Al vacancy"], "about": "r²SCAN forms and saddles in the DFT code, from a learned potential's search, with the other methods as single points on those structures, scaled to their own lattices. They're at 0 K, with one defect in a small periodic cell. Each migration barrier counts from the lowest state in its own cell, so an interface that binds the mover can have a higher one than the crystal and still carry more. A migration barrier leaves out the cost of forming the defect. Antisites weren't sought beside a guest, while one of the host's own defects stands for any small group that was found with that atom less or more. Guests weren't tried inside the liner or cap. This sort missed its lab check, of activation energies along wires' interfaces. Differences between liners or caps were off by 0.39 eV, or 128% of their measured size. Real liners and caps are often amorphous, and ours are crystals. "}, {"for": ["Mn in place of Al, with one Al vacancy", "Co in place of Al, with one Al vacancy"], "about": "r²SCAN forms and saddles in the DFT code, from a learned potential's search, with the other methods as single points on those structures, scaled to their own lattices. They're at 0 K, with one defect in a small periodic cell. Each migration barrier counts from the lowest state in its own cell, so an interface that binds the mover can have a higher one than the crystal and still carry more. A migration barrier leaves out the cost of forming the defect. Antisites weren't sought beside a guest, while one of the host's own defects stands for any small group that was found with that atom less or more. Guests weren't tried inside the liner or cap. This sort missed its lab check, of activation energies along wires' interfaces. Differences between liners or caps were off by 0.39 eV, or 128% of their measured size. Real liners and caps are often amorphous, and ours are crystals. "}], "members": [{"member": "the Al vacancy", "r²SCAN": 0.27, "PBEsol": 0.28, "RPBE": 0.29}, {"member": "Si in place of Al, with one Al vacancy", "r²SCAN": -0.06, "PBEsol": -0.02, "RPBE": 0.0}, {"member": "P in place of Al, with one Al vacancy", "r²SCAN": -0.17, "PBEsol": -0.13, "RPBE": -0.08}, {"member": "S in place of Al, with one Al vacancy", "r²SCAN": -0.15, "PBEsol": -0.11, "RPBE": -0.04}, {"member": "Cl in place of Al, with one Al vacancy", "r²SCAN": 0.03, "PBEsol": 0.09, "RPBE": 0.14}, {"member": "the Sc vacancy", "r²SCAN": 0.24, "PBEsol": 0.2, "RPBE": 0.25}, {"member": "Ti in place of Al, with one Al vacancy", "note": "For Ti in place of Al, with one Al vacancy, at the interface: the final single point at its highest point along [10-1] is magnetic, which lowers it by 0.16 eV in r²SCAN, and it wasn't relaxed in that state. For Ti in place of Al, with one Al vacancy, in the perfect crystal: the final single point at its lowest form is magnetic, which lowers it by 0.17 eV in r²SCAN, and it wasn't relaxed in that state. For Ti in place of Al, with one Al vacancy, in the perfect crystal: the final single point at its highest point in any direction is magnetic, which lowers it by 0.17 eV in r²SCAN, and it wasn't relaxed in that state.", "r²SCAN": 0.26, "PBEsol": 0.12, "RPBE": 0.23}, {"member": "Mn in place of Al, with one Al vacancy", "r²SCAN": 0.57, "PBEsol": 0.51, "RPBE": 0.57}, {"member": "Co in place of Al, with one Al vacancy", "r²SCAN": 0.65, "PBEsol": 0.75, "RPBE": 0.72}, {"member": "Cu in place of Al, with one Al vacancy", "r²SCAN": 0.6, "PBEsol": 0.62, "RPBE": 0.61}], "agreement": {"margin": 0.05, "PBEsol against r²SCAN": {"on_each_member's_sign": {"agree": 8, "disagree": 0, "too_close_to_tell": 2}, "on_each_pair's_order": {"agree": 38, "disagree": 0, "too_close_to_tell": 7}, "mean_difference": 0.007, "mean_absolute_difference_as_percent_of_the_mean_size": 18.3, "mean_absolute_difference_in_changes_between_members_as_percent_of_their_mean_size": 21.2}, "RPBE against r²SCAN": {"on_each_member's_sign": {"agree": 7, "disagree": 0, "too_close_to_tell": 3}, "on_each_pair's_order": {"agree": 38, "disagree": 0, "too_close_to_tell": 7}, "mean_difference": 0.045, "mean_absolute_difference_as_percent_of_the_mean_size": 17.0, "mean_absolute_difference_in_changes_between_members_as_percent_of_their_mean_size": 16.0}}}, {"quantity": "migration barrier in the easiest direction less the perfect crystal's, in eV", "methods_and_checks": [{"for": ["the Al vacancy", "Si in place of Al, with one Al vacancy", "P in place of Al, with one Al vacancy", "S in place of Al, with one Al vacancy", "Cl in place of Al, with one Al vacancy", "the Sc vacancy", "Ti in place of Al, with one Al vacancy", "Cu in place of Al, with one Al vacancy"], "about": "r²SCAN forms and saddles in the DFT code, from a learned potential's search, with the other methods as single points on those structures, scaled to their own lattices. They're at 0 K, with one defect in a small periodic cell. Each migration barrier counts from the lowest state in its own cell, so an interface that binds the mover can have a higher one than the crystal and still carry more. A migration barrier leaves out the cost of forming the defect. Antisites weren't sought beside a guest, while one of the host's own defects stands for any small group that was found with that atom less or more. Guests weren't tried inside the liner or cap. This sort missed its lab check, of activation energies along wires' interfaces. Differences between liners or caps were off by 0.39 eV, or 128% of their measured size. Real liners and caps are often amorphous, and ours are crystals."}, {"for": ["Mn in place of Al, with one Al vacancy", "Co in place of Al, with one Al vacancy"], "about": "r²SCAN forms and saddles in the DFT code, from a learned potential's search, with the other methods as single points on those structures, scaled to their own lattices. They're at 0 K, with one defect in a small periodic cell. Each migration barrier counts from the lowest state in its own cell, so an interface that binds the mover can have a higher one than the crystal and still carry more. A migration barrier leaves out the cost of forming the defect. Antisites weren't sought beside a guest, while one of the host's own defects stands for any small group that was found with that atom less or more. Guests weren't tried inside the liner or cap. This sort missed its lab check, of activation energies along wires' interfaces. Differences between liners or caps were off by 0.39 eV, or 128% of their measured size. Real liners and caps are often amorphous, and ours are crystals."}], "members": [{"member": "the Al vacancy", "r²SCAN": 0.07, "PBEsol": 0.11, "RPBE": 0.07}, {"member": "Si in place of Al, with one Al vacancy", "r²SCAN": 0.12, "PBEsol": 0.26, "RPBE": 0.16}, {"member": "P in place of Al, with one Al vacancy", "r²SCAN": -0.13, "PBEsol": 0.0, "RPBE": -0.07}, {"member": "S in place of Al, with one Al vacancy", "r²SCAN": -0.09, "PBEsol": -0.09, "RPBE": -0.1}, {"member": "Cl in place of Al, with one Al vacancy", "r²SCAN": -0.03, "PBEsol": -0.04, "RPBE": 0.0}, {"member": "the Sc vacancy", "r²SCAN": -0.49, "PBEsol": -0.31, "RPBE": -0.2}, {"member": "Ti in place of Al, with one Al vacancy", "note": "For Ti in place of Al, with one Al vacancy, at the interface: the final single point at its highest point along [10-1] is magnetic, which lowers it by 0.16 eV in r²SCAN, and it wasn't relaxed in that state. For Ti in place of Al, with one Al vacancy, in the perfect crystal: the final single point at its lowest form is magnetic, which lowers it by 0.17 eV in r²SCAN, and it wasn't relaxed in that state. For Ti in place of Al, with one Al vacancy, in the perfect crystal: the final single point at its highest point in any direction is magnetic, which lowers it by 0.17 eV in r²SCAN, and it wasn't relaxed in that state.", "r²SCAN": 0.4, "PBEsol": 0.6, "RPBE": 0.47}, {"member": "Mn in place of Al, with one Al vacancy", "r²SCAN": 0.07, "PBEsol": 0.27, "RPBE": 0.15}, {"member": "Co in place of Al, with one Al vacancy", "r²SCAN": -0.12, "PBEsol": -0.15, "RPBE": -0.1}, {"member": "Cu in place of Al, with one Al vacancy", "r²SCAN": 0.07, "PBEsol": 0.03, "RPBE": 0.07}], "agreement": {"margin": 0.05, "PBEsol against r²SCAN": {"on_each_member's_sign": {"agree": 7, "disagree": 0, "too_close_to_tell": 3}, "on_each_pair's_order": {"agree": 33, "disagree": 0, "too_close_to_tell": 12}, "mean_difference": 0.081, "mean_absolute_difference_as_percent_of_the_mean_size": 61.0, "mean_absolute_difference_in_changes_between_members_as_percent_of_their_mean_size": 46.3}, "RPBE against r²SCAN": {"on_each_member's_sign": {"agree": 9, "disagree": 0, "too_close_to_tell": 1}, "on_each_pair's_order": {"agree": 36, "disagree": 0, "too_close_to_tell": 9}, "mean_difference": 0.058, "mean_absolute_difference_as_percent_of_the_mean_size": 37.7, "mean_absolute_difference_in_changes_between_members_as_percent_of_their_mean_size": 33.1}}}, {"quantity": "activation energy of that mover's dilute flux in the easiest direction less the perfect crystal's, in eV (with the segregation energy counted)", "methods_and_checks": [{"for": ["the Al vacancy", "Si in place of Al, with one Al vacancy", "P in place of Al, with one Al vacancy", "S in place of Al, with one Al vacancy", "Cl in place of Al, with one Al vacancy", "the Sc vacancy", "Ti in place of Al, with one Al vacancy", "Cu in place of Al, with one Al vacancy"], "about": "r²SCAN forms and saddles in the DFT code, from a learned potential's search, with the other methods as single points on those structures, scaled to their own lattices. They're at 0 K, with one defect in a small periodic cell. Each migration barrier counts from the lowest state in its own cell, so an interface that binds the mover can have a higher one than the crystal and still carry more. A migration barrier leaves out the cost of forming the defect. Antisites weren't sought beside a guest, while one of the host's own defects stands for any small group that was found with that atom less or more. Guests weren't tried inside the liner or cap. This sort missed its lab check, of activation energies along wires' interfaces. Differences between liners or caps were off by 0.39 eV, or 128% of their measured size. Real liners and caps are often amorphous, and ours are crystals. "}, {"for": ["Mn in place of Al, with one Al vacancy", "Co in place of Al, with one Al vacancy"], "about": "r²SCAN forms and saddles in the DFT code, from a learned potential's search, with the other methods as single points on those structures, scaled to their own lattices. They're at 0 K, with one defect in a small periodic cell. Each migration barrier counts from the lowest state in its own cell, so an interface that binds the mover can have a higher one than the crystal and still carry more. A migration barrier leaves out the cost of forming the defect. Antisites weren't sought beside a guest, while one of the host's own defects stands for any small group that was found with that atom less or more. Guests weren't tried inside the liner or cap. This sort missed its lab check, of activation energies along wires' interfaces. Differences between liners or caps were off by 0.39 eV, or 128% of their measured size. Real liners and caps are often amorphous, and ours are crystals. "}], "members": [{"member": "the Al vacancy", "r²SCAN": 0.34, "PBEsol": 0.4, "RPBE": 0.37}, {"member": "Si in place of Al, with one Al vacancy", "r²SCAN": 0.06, "PBEsol": 0.24, "RPBE": 0.16}, {"member": "P in place of Al, with one Al vacancy", "r²SCAN": -0.3, "PBEsol": -0.13, "RPBE": -0.15}, {"member": "S in place of Al, with one Al vacancy", "r²SCAN": -0.23, "PBEsol": -0.2, "RPBE": -0.14}, {"member": "Cl in place of Al, with one Al vacancy", "r²SCAN": 0.0, "PBEsol": 0.05, "RPBE": 0.14}, {"member": "the Sc vacancy", "r²SCAN": -0.25, "PBEsol": -0.11, "RPBE": 0.05}, {"member": "Ti in place of Al, with one Al vacancy", "note": "For Ti in place of Al, with one Al vacancy, at the interface: the final single point at its highest point along [10-1] is magnetic, which lowers it by 0.16 eV in r²SCAN, and it wasn't relaxed in that state. For Ti in place of Al, with one Al vacancy, in the perfect crystal: the final single point at its lowest form is magnetic, which lowers it by 0.17 eV in r²SCAN, and it wasn't relaxed in that state. For Ti in place of Al, with one Al vacancy, in the perfect crystal: the final single point at its highest point in any direction is magnetic, which lowers it by 0.17 eV in r²SCAN, and it wasn't relaxed in that state.", "r²SCAN": 0.67, "PBEsol": 0.72, "RPBE": 0.7}, {"member": "Mn in place of Al, with one Al vacancy", "r²SCAN": 0.64, "PBEsol": 0.78, "RPBE": 0.72}, {"member": "Co in place of Al, with one Al vacancy", "r²SCAN": 0.53, "PBEsol": 0.6, "RPBE": 0.62}, {"member": "Cu in place of Al, with one Al vacancy", "r²SCAN": 0.66, "PBEsol": 0.65, "RPBE": 0.67}], "agreement": {"margin": 0.05, "PBEsol against r²SCAN": {"on_each_member's_sign": {"agree": 9, "disagree": 0, "too_close_to_tell": 1}, "on_each_pair's_order": {"agree": 38, "disagree": 1, "too_close_to_tell": 6}, "mean_difference": 0.088, "mean_absolute_difference_as_percent_of_the_mean_size": 24.5, "mean_absolute_difference_in_changes_between_members_as_percent_of_their_mean_size": 16.0}, "RPBE against r²SCAN": {"on_each_member's_sign": {"agree": 8, "disagree": 0, "too_close_to_tell": 2}, "on_each_pair's_order": {"agree": 37, "disagree": 0, "too_close_to_tell": 8}, "mean_difference": 0.102, "mean_absolute_difference_as_percent_of_the_mean_size": 27.7, "mean_absolute_difference_in_changes_between_members_as_percent_of_their_mean_size": 19.0}}}]}